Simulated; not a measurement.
{"title": "Diffusion of Cd through Ti₂AlN, as an interstitial", "series": ["Cd in conducting nitrides, between the sites", "Guests in Ti₂AlN, between the sites"], "method": "Plane-wave PAW DFT in our DFT code, in a neutral periodic cell of the ideal crystal, of fixed size, at 0 K, with no zero-point energy or spin–orbit coupling. The learned potential PET-OMat-S 1.0 proposed starting structures, and gives none of the values. r²SCAN relaxed them with quicker settings: a 2×2×2 k-mesh, a smearing of 0.2 eV, coarser grids, larger cores for a host's late metals, and plane waves that fade out around 390 eV. r²SCAN's energies are single points at those structures, on a 6×6×5 mesh (interpolated from a coarser one) with that cutoff at 510 eV and a search for lower electronic and magnetic states, and are extrapolated from a smearing of 0.1 eV to none. PBEsol, RPBE and optB86b-vdW gave single points on the coarse mesh, with spin only where r²SCAN has moments and with those structures stretched to each one's own lattice, and take r²SCAN's correction for the mesh.", "search": "The potential found 27 forms and tried 116 paths between them. r²SCAN then made 29 relaxations, screened the saddles that could matter by single points, and made 19 climbing-image elastic bands, from bent starts. No saddle's vibrations were calculated. The search lets the guest push out a host atom that stays near, but adds no other defect to the ideal crystal. This is diffusion through the perfect lattice, while in a real film grain boundaries are often much faster.", "definitions": "The migration barrier is the highest saddle of the lowest path found on which the guest can travel without end, over the defect's lowest form. The highest saddle over the guest's own element is the solution energy plus the barrier. The guest comes from hexagonal close-packed Cd. A relaxation volume is by how much the defect would swell the crystal at a fixed shape (which the bulk modulus also assumes), and directions are on the conventional cell's three axes.", "known_errors": "Interstitials' barriers in compounds haven't been checked against measurements. In tests, a final mesh 1.6 times as dense moved 9 barriers by 0.01 eV on average (0.4% of their size, and 0.03 eV at most), and 21 vacancies' formation energies by 0.03 eV on average (1.4% of their size, and 0.13 eV at most). Cells of twice the size moved 14 barriers by 0.09 eV on average (3.0% of their size, and 0.39 eV at most), and 12 vacancies' formation energies by 0.07 eV on average (2.3% of their size, and 0.29 eV at most). VASP in our DFT code's place moved 7 barriers by 0.01 eV on average (0.3% of their size, and 0.02 eV at most), and 4 vacancies' formation energies by 0.01 eV on average (0.3% of their size, and 0.02 eV at most). The search can miss a lower path or form. Of 53 routes that a test searched again, twice as hard and with other potentials, 4 ended with a saddle or a resting form over 0.1 eV lower, and 2 with one that much higher, by up to 23% of the barrier. ", "host": {"name": "Ti₂AlN", "structure": "layered MAX phase", "space_group": "P6_3/mmc (194)", "r²SCAN lattice constants, Å": [2.977, 2.977, 13.621], "r²SCAN bulk modulus, GPa": 167, "supercell": "128 sites, at least 11.91 Å from their images", "formation energy, eV per atom": {"r²SCAN": -1.3, "PBEsol": -1.29, "RPBE": -1.07, "optB86b-vdW": -1.28}, "r²SCAN mean Bader charges, e": {"Ti": 1.36, "Al": -0.84, "N": -1.88}}, "values": {"migration barrier, eV": {"r²SCAN": 0.29, "PBEsol": 0.23, "RPBE": 0.33, "optB86b-vdW": 0.28}, "solution energy, eV": {"r²SCAN": 3.07, "PBEsol": 3.03, "RPBE": 3.05, "optB86b-vdW": 2.96}, "highest saddle over the guest's own element, eV": {"r²SCAN": 3.36, "PBEsol": 3.26, "RPBE": 3.38, "optB86b-vdW": 3.24}, "directions": "That barrier is for travel within the (0 0 1) plane or any equivalent.", "migration barrier in all three dimensions (an upper bound), eV": {"r²SCAN": 11.12, "PBEsol": 10.98, "RPBE": 10.49, "optB86b-vdW": 10.8}, "agreement": "r²SCAN, PBEsol, RPBE and optB86b-vdW put the migration barrier from 0.23 to 0.33 eV, a spread of 34% of r²SCAN's value."}, "rates": {"about": "Each is log₁₀ of a rate in s⁻¹, as ν exp(−E/kT) with that functional's energy. ν is 1.5 THz, the frequency in a sine-shaped well of the limiting hop's r²SCAN height, length and mass. That leaves out the entropy and the number of equivalent hops, which can add two or more decades, and an error of 0.1 eV is 0.75 decades at 400 °C. Where the barrier is under a few kT, this law doesn't hold.", "one interstitial's passages over the highest saddle": {"100 °C": {"r²SCAN": 8.3, "PBEsol": 9.1, "RPBE": 7.7, "optB86b-vdW": 8.4}, "400 °C": {"r²SCAN": 10.0, "PBEsol": 10.5, "RPBE": 9.7, "optB86b-vdW": 10.1}, "800 °C": {"r²SCAN": 10.8, "PBEsol": 11.1, "RPBE": 10.6, "optB86b-vdW": 10.9}}}, "the lowest form, in r²SCAN": {"form": "The guest is on a site of Al, 0.07 Å from its centre. Empty or shared site: Al (3.0 Å from the guest). An atom of Al (3.4 Å from the guest) lies off the sites, 2.32 Å from an atom of Al. An atom of Al (3.5 Å from the guest) lies off the sites, 2.32 Å from an atom of Al.", "guest's nearest atoms' distances, Å": {"Ti": [2.84, 2.84, 2.86, 2.86, 2.86, 2.86], "Al": [2.93, 2.95, 2.96, 2.96, 3.13, 3.41, 3.48]}, "guest's moment, μB": 0.0, "relaxation volume, Å³": 17.2, "atoms around the guest (x y z from it, Å)": "Ti -1.48 0.82 -2.28; Ti -1.48 0.82 2.28; Ti 0.04 -1.80 -2.22; Ti 0.04 -1.81 2.22; Ti 1.55 0.80 -2.27; Ti 1.55 0.80 2.27; Al -1.44 2.55 0.00; Al 1.95 -2.21 0.00; Al 1.53 2.53 0.00; Al -2.96 -0.06 0.00; Al 3.13 0.09 0.00; Al -2.16 -2.64 0.00; Al 0.00 -3.48 0.00"}, "the highest saddle, in r²SCAN": {"on a hop in which": "the guest moves 1.8 Å and an atom of Al moves 1.1 Å", "guest's nearest atoms' distances, Å": {"Al": [2.35, 2.36, 2.47], "Ti": [2.74, 2.74, 2.81, 2.81, 3.01, 3.01]}, "guest's moment, μB": 0.0, "relaxation volume, Å³": 18.0, "atoms around the guest (x y z from it, Å)": "Al 2.34 -0.21 0.00; Al -2.16 -0.94 0.00; Al -0.47 2.42 0.00; Ti -0.27 -1.49 2.28; Ti -0.27 -1.49 -2.28; Ti 1.26 1.15 2.24; Ti 1.26 1.15 -2.24; Ti -1.74 1.10 2.20; Ti -1.74 1.10 -2.20; Al -0.23 -3.21 0.00; N -0.25 0.25 3.41; N -0.25 0.25 -3.41"}, "path": {"about": "Energies here are r²SCAN's with the quicker settings, over form A, which is the lowest with the final ones. These hops can be repeated without end, and each round advances the guest by 2.58 Å along [2 1 0] on average.", "forms": {"A": {"energy, eV": 0.0, "form": "The guest is on a site of Al, 0.07 Å from its centre. Empty or shared site: Al (3.0 Å from the guest). An atom of Al (3.4 Å from the guest) lies off the sites, 2.32 Å from an atom of Al. An atom of Al (3.5 Å from the guest) lies off the sites, 2.32 Å from an atom of Al."}, "B": {"energy, eV": 0.1, "form": "The guest is on a site of Al, 0.68 Å from its centre. An atom of Al (2.3 Å from the guest) lies off the sites, 2.32 Å from an atom of Al."}, "C": {"energy, eV": 0.26, "form": "The guest lies off the sites, 1.67 Å from the nearest. Empty or shared sites: Al (1.7 Å from the guest), Al (1.7 Å from the guest), Al (1.8 Å from the guest). An atom of Al lies off the sites, 2.37 Å from the guest. An atom of Al lies off the sites, 2.38 Å from the guest. An atom of Al lies off the sites, 2.37 Å from the guest."}}, "hops": [{"from": "B", "to": "C", "in which": "the guest moves 1.8 Å and an atom of Al moves 1.1 Å", "top, eV": 0.3}, {"from": "C", "to": "B", "in which": "the guest moves 1.8 Å and an atom of Al moves 1.1 Å", "top, eV": 0.3}, {"from": "B", "to": "B", "in which": "the guest moves 0.54 Å, an atom of Al moves 0.48 Å and an atom of Al moves 0.48 Å", "top, eV": 0.11}]}, "run_times": ["r²SCAN relaxation of the perfect supercell, in our DFT code (128 atoms): 70 s on 16 vCPUs (AMD EPYC).", "r²SCAN single points at the full cutoff, on the fine mesh with a search for lower electronic states, and on the coarse mesh, in our DFT code (128 atoms): 373 s on 32 vCPUs (AMD EPYC).", "single points in PBEsol, RPBE, optB86b-vdW, in our DFT code (128 atoms): 147 s on 8 vCPUs (AMD EPYC).", "relaxations of a reference crystal or molecule in each functional, in our DFT code, 10 runs (1 to 8 atoms): 6 to 39 s each on 8 vCPUs (AMD EPYC, Intel Xeon).", "a search for forms and paths with the learned potential PET-OMat-S 1.0, which only proposes structures (129 atoms): 2,961 s on 8 vCPUs (AMD EPYC).", "a stretch of the search for the lowest path, which is many r²SCAN relaxations and elastic bands, in our DFT code (129 atoms): 623 s on one H100.", "r²SCAN single points at the full cutoff, on the fine mesh with a search for lower electronic states, and on the coarse mesh, in our DFT code, 6 runs (129 atoms): 36 to 81 s each on one H100.", "single points in PBEsol, RPBE, optB86b-vdW, in our DFT code (129 atoms): 63 s on one H100."]}